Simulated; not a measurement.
{"material": "R-3m BaSiF₆(10-10) on Pm-3m RbHgF₃(100)", "family": "junctions of semiconductors and insulators", "design": {"substrate": "RbHgF3", "film": "BaSiF6", "fit": 1}, "method": "One abrupt interface between two stoichiometric slabs in vacuum, at 0 K, with the film strained to the substrate. Indices are on the axes of each space group's standard setting. Each crystal was relaxed beforehand in r²SCAN+rVV10 in VASP. The learned potential PET-MAD ranked its faces and endings, and with D3 chose the arrangement, and but for magnetic metals and some other magnets set the film's thinning and inner displacements and each slab's far face, which DFT holds as they are. r²SCAN+rVV10 in our DFT code (PAW, 480 eV, dipole correction) relaxed up to 6 Å on each side of the interface, and the same atoms of each slab alone, for up to three pairs of endings. The values are those of the pair with the highest work of separation less the cost of its two cuts, which is the potential's less what the bare slabs gain in DFT. Band edges are those of the unstrained bulk crystals in HSE06, plus any spin–orbit shift from r²SCAN in VASP, lined up by the atoms' potentials in each slab's middle, and followed to the interface along any field there.", "check_against_measurements": {"summary": "The valence offsets were compared with published measurements on 103 pairs, whatever face was measured, and the conduction offsets on 40, many of them derived from measured gaps. They were 0.91 and 0.93 eV off (root mean square). Half of the valence offsets were within 0.38 eV, but 19 missed by over 1 eV, and the worst by 3.9 eV. Sorted afterwards, those with a face that is said to be made neutral by a partly filled plane, or with a warning of a field, did no better than predicting no change, and those with a gap of over 6 eV were about 1.2 eV off. The work and the dipole are unchecked. About a fifth of the library was added after this comparison: most of its magnets, ordered alloys and semimetals, every crystal of over 24 atoms, and those with Pr, Nd or a noble gas.", "properties": {"valence offset": {"bar": "missed, with a mean error in a change of 0.92 eV, against a bar of 0.35 and 1.76 for predicting no change", "least_change_taken_as_resolved": "0.95 eV"}, "conduction offset": {"bar": "missed, with a mean error in a change of 0.70 eV, against a bar of 0.35 and 1.42 for predicting no change", "least_change_taken_as_resolved": "0.95 eV"}}}, "warnings": ["Nothing tests how far the two crystals would react in time, or whether this interface could be grown. Other faces, endings or oxygen contents can give very different values."], "caution": "Some of these results are doubtful; see the notes after them.", "substrate": {"formula": "RbHgF3", "space_group": "Pm-3m", "lattice_lengths_A": [4.53, 4.53, 4.53], "face": "(100)", "cells_in_the_ending": 1, "outer_planes_before_relaxing": "HgF₂, RbF at 2.3 Å", "on_the_relaxed_bare_face": "each element's outermost atom lies at a depth of 0.0 Å for Hg, 0.1 Å for F and 2.3 Å for Rb", "hse06_gap_eV": 2.22, "r2scan_rvv10_gap_without_spin_orbit_coupling_eV": 1.08, "spin_orbit_coupling_included": true, "bare_ionisation_energy_eV": 6.4, "bare_electron_affinity_eV": 4.17}, "film": {"formula": "BaSiF6", "space_group": "R-3m", "lattice_lengths_A": [7.131, 7.131, 6.939], "face": "(10-10)", "cells_in_the_ending": 1, "outer_planes_before_relaxing": "F, F₂ at 0.7 Å, BaSi at 1.4 Å, F₃ at 2.1 Å", "on_the_relaxed_bare_face": "each element's outermost atom lies at a depth of 0.0 Å for F, 1.3 Å for Si and 1.4 Å for Ba", "note": "The lattice lengths are the unstrained crystal's, and the bare levels the strained film's.", "hse06_gap_eV": 10.32, "r2scan_rvv10_gap_without_spin_orbit_coupling_eV": 8.84, "spin_orbit_coupling_included": true, "bare_ionisation_energy_eV": 10.51, "bare_electron_affinity_eV": 0.19}, "fit": "2 cells of BaSiF₆(10-10) on 5 of RbHgF₃(100), with [1-21-3] along [012], in 102.6 Å² and 269 atoms; the film is strained by +3.2% and +0.4% in the plane and −0.7% along its normal", "values": {"valence_offset_eV": -3.04, "conduction_offset_eV": 5.05, "work_of_separation_J_per_m2": 0.49, "shortest_distance_across_A": 2.34, "interface_dipole_eV": 1.07, "alignment": "straddling (type I), with the lower conduction edge in RbHgF₃ and the higher valence edge in RbHgF₃"}, "standard_errors": {"work_of_separation_J_per_m2": 0.01, "valence_offset_eV": 0.2, "conduction_offset_eV": 0.2, "interface_dipole_eV": 0.08, "shortest_distance_across_A": 0.08}, "definitions": {"valence_offset_eV": "The film's valence edge less the substrate's.", "conduction_offset_eV": "The film's conduction edge less the substrate's.", "work_of_separation_J_per_m2": "The energy to part the interface into two relaxed slabs, with the film still strained.", "shortest_distance_across_A": "The shortest distance between an atom of the substrate and one of the film.", "interface_dipole_eV": "How far joining raises the film's levels against the substrate's, from where a common vacuum level puts them.", "standard_errors": "Rough allowances for tied endings, a field in a slab, charge in r²SCAN's bands or a semimetal's gap on the k-mesh. They aren't statistical, and leave out the method's own error."}, "search": ["the learned potential PET-MAD, with D3's dispersion, relaxed 32 placings of 2 pairs of endings, and has a work of separation of 0.47 J/m² for this one", "RbHgF₃ ends, before relaxing and in one cell of its face, in HgF₂, RbF at 2.3 Å", "BaSiF₆ ends, before relaxing and in one cell of its face, in F, F₂ at 0.7 Å, BaSi at 1.4 Å, F₃ at 2.1 Å"], "other_endings": ["in the same DFT with RbHgF₃ ending in RbF, HgF₂ at 2.3 Å, which ranks 0.01 J/m² behind: valence offset −3.45 eV, conduction offset +4.64 eV, dipole +0.90 eV and work of separation 0.47 J/m², with a bare ionisation energy of 6.16 eV for RbHgF₃ and Ba–F nearest across (its joined cell's furthest atom, of F, moved 1.61 Å; less sure, for a rearranged joined cell)", "another pair of endings ties with the first, in this ranking or in the potential's alone, so its values could have come first"], "bonding": "shortest distance across 2.34 Å (F–Hg, the film's atom first); contacts within 1.17 times their covalent radii and 0.7 Å of both atoms' shortest: Ba–F 3.9 per nm² at 2.56–2.73 Å", "structure": {"cell_A": [[4.53, 9.059, 0.0], [-9.059, 4.53, 0.0], [0.0, 0.0, 56.0]], "symbols": "Rb F Hg F F Rb F Hg F F Rb F Hg F F Rb F Hg F F Rb F Hg F F Rb F Hg F F Rb F Hg F F Rb F Hg F F Rb F Hg F F Rb F Hg F F Rb F Hg F F Rb F Hg F F Rb F Hg F F Rb F Hg F F Rb F Hg F F Rb F Hg F F Rb F Hg F F Rb F Hg F F Rb F Hg F F Rb F Hg F F Rb F Hg F F Rb F Hg F F Rb F Hg F F Rb F Hg F F Rb F Hg F F F F F Ba Si F F F F F F Ba Si F F F F F F Ba Si F F F F F F Ba Si F F F F F F Ba Si F F F F F F Ba Si F F F F F F Ba Si F F F F F F Ba Si F F F F F F Ba Si F F F F F F Ba Si F F F F F F Ba Si F F F F F F Ba Si F F F F F F Ba Si F F F F F F Ba Si F F F F F F Ba Si F F F F F F Ba Si F F F F F F Ba Si F F F F F F Ba Si F F F", "substrate_atoms": 125, "positions_from_the_learned_potential_A": [[-4.54, 4.52, 7.95], [-2.28, 6.8, 7.53], [-2.27, 6.79, 9.75], [-4.54, 6.78, 9.87], [-2.29, 4.53, 9.87], [-4.54, 4.52, 12.11], [-2.26, 6.8, 12.02], [-2.26, 6.79, 14.28], [-4.53, 6.79, 14.28], [-2.26, 4.53, 14.28], [-4.53, 4.53, 16.55], [-2.26, 6.79, 16.55], [-2.26, 6.79, 18.81], [-4.53, 6.79, 18.81], [-2.26, 4.53, 18.81], [-4.53, 4.53, 21.07], [-2.26, 6.79, 21.07], [-2.26, 6.79, 23.34], [-4.53, 6.79, 23.34], [-2.26, 4.53, 23.34], [-4.48, 4.56, 25.62], [-2.1, 6.76, 25.56], [-2.24, 6.71, 27.89], [-4.51, 6.68, 27.65], [-1.97, 4.55, 27.3], [-4.54, 9.05, 7.95], [-2.28, 11.33, 7.53], [-2.27, 11.32, 9.75], [-4.54, 11.31, 9.87], [-2.29, 9.06, 9.87], [-4.54, 9.05, 12.11], [-2.26, 11.33, 12.02], [-2.26, 11.32, 14.28], [-4.53, 11.32, 14.28], [-2.26, 9.06, 14.28], [-4.53, 9.06, 16.55], [-2.26, 11.32, 16.55], [-2.26, 11.32, 18.81], [-4.53, 11.32, 18.81], [-2.26, 9.06, 18.81], [-4.53, 9.06, 21.07], [-2.26, 11.32, 21.07], [-2.26, 11.32, 23.34], [-4.53, 11.32, 23.34], [-2.26, 9.06, 23.34], [-4.53, 8.7, 25.58], [-2.02, 11.62, 25.58], [-2.69, 11.15, 27.73], [-4.67, 11.37, 26.91], [-2.36, 8.83, 27.43], [4.52, 9.05, 7.95], [-6.81, 6.8, 7.53], [-6.8, 6.79, 9.75], [-0.01, 2.25, 9.87], [-6.82, 4.53, 9.87], [4.52, 9.05, 12.11], [-6.79, 6.8, 12.02], [-6.79, 6.79, 14.28], [0.0, 2.26, 14.28], [-6.79, 4.53, 14.28], [0.0, 0.0, 16.55], [-6.79, 6.79, 16.55], [-6.79, 6.79, 18.81], [0.0, 2.26, 18.81], [-6.79, 4.53, 18.81], [0.0, 0.0, 21.07], [-6.79, 6.79, 21.07], [-6.79, 6.79, 23.34], [0.0, 2.26, 23.34], [-6.79, 4.53, 23.34], [-8.99, 4.62, 25.29], [-6.68, 6.77, 25.6], [-6.85, 6.59, 28.07], [0.01, 1.97, 27.24], [-6.51, 4.53, 28.45], [-0.01, 4.52, 7.95], [2.25, 6.8, 7.53], [2.26, 6.79, 9.75], [-0.01, 6.78, 9.87], [2.24, 4.53, 9.87], [-0.01, 4.52, 12.11], [2.26, 6.8, 12.02], [2.26, 6.79, 14.28], [-0.0, 6.79, 14.28], [2.26, 4.53, 14.28], [0.0, 4.53, 16.55], [2.26, 6.79, 16.55], [2.26, 6.79, 18.81], [-0.0, 6.79, 18.81], [2.26, 4.53, 18.81], [0.0, 4.53, 21.07], [2.26, 6.79, 21.07], [2.26, 6.79, 23.34], [-0.0, 6.79, 23.34], [2.26, 4.53, 23.34], [0.12, 4.45, 25.52], [1.79, 6.8, 25.61], [2.31, 7.13, 27.74], [0.29, 6.7, 28.49], [1.73, 4.09, 28.4], [-0.01, 9.05, 7.95], [-2.28, 2.27, 7.53], [-2.27, 2.26, 9.75], [-0.01, 11.31, 9.87], [2.24, 9.06, 9.87], [-0.01, 9.05, 12.11], [-2.26, 2.27, 12.02], [-2.26, 2.26, 14.28], [-0.0, 11.32, 14.28], [2.26, 9.06, 14.28], [0.0, 9.06, 16.55], [-2.26, 2.26, 16.55], [-2.26, 2.26, 18.81], [-0.0, 11.32, 18.81], [2.26, 9.06, 18.81], [0.0, 9.06, 21.07], [-2.26, 2.26, 21.07], [-2.26, 2.26, 23.34], [-0.0, 11.32, 23.34], [2.26, 9.06, 23.34], [-0.11, 9.16, 25.61], [-2.65, 2.2, 25.57], [-2.13, 2.41, 27.81], [-0.71, 11.05, 28.45], [1.98, 9.36, 27.88], [-3.37, 3.88, 48.47], [1.08, 6.59, 47.79], [-0.45, 11.16, 47.81], [-0.92, 4.67, 46.99], [-4.38, 3.53, 47.18], [-3.04, 2.7, 46.46], [3.0, 7.25, 46.44], [-6.94, 6.47, 46.37], [-5.29, 3.21, 45.72], [-0.22, 2.37, 45.88], [-8.51, 4.67, 45.89], [2.16, 9.49, 45.07], [-7.96, 6.1, 45.11], [-6.7, 5.26, 44.35], [-7.48, 7.53, 44.33], [-1.25, 4.54, 44.36], [0.05, 1.2, 43.82], [3.27, 7.35, 43.69], [-2.84, 2.82, 43.69], [-5.61, 3.13, 43.02], [-2.23, 4.24, 43.0], [-0.94, 3.38, 42.32], [-3.86, 12.46, 42.31], [2.14, 9.44, 42.32], [-3.19, 3.96, 41.63], [-0.12, 10.01, 41.64], [0.52, 7.73, 41.64], [0.03, 1.23, 40.95], [1.17, 9.15, 40.96], [2.46, 8.28, 40.28], [-2.73, 1.51, 40.26], [1.01, 5.28, 40.28], [0.21, 8.87, 39.59], [-3.51, 12.65, 39.6], [-0.61, 3.58, 39.6], [-3.37, 3.87, 38.91], [0.04, 5.0, 38.91], [1.33, 4.13, 38.23], [-6.13, 4.16, 38.22], [-0.13, 1.13, 38.24], [-0.93, 4.72, 37.54], [-2.38, 1.71, 37.55], [2.79, 8.49, 37.55], [0.03, 8.77, 36.87], [-1.09, 0.84, 36.87], [-8.86, 4.51, 36.19], [-0.47, 2.27, 36.17], [-3.52, 3.77, 36.19], [2.47, 9.62, 35.5], [1.02, 6.61, 35.51], [-0.61, 11.13, 35.51], [-1.09, 4.62, 34.81], [-4.49, 3.49, 34.82], [-3.2, 2.64, 34.14], [2.93, 7.18, 34.13], [-6.85, 6.55, 34.0], [-5.46, 3.2, 33.46], [-0.1, 2.47, 33.44], [-8.36, 4.74, 33.51], [2.37, 9.51, 32.77], [-7.87, 6.16, 32.7], [-6.55, 5.37, 31.97], [-7.34, 7.57, 31.91], [-1.44, 4.52, 32.09], [0.17, 1.23, 31.44], [3.03, 7.26, 31.25], [-2.94, 2.73, 31.42], [-5.79, 3.12, 30.72], [-4.63, 10.97, 30.7], [-1.11, 3.41, 30.0], [-4.12, 12.33, 29.88], [-5.55, 10.44, 29.36], [-5.64, 10.67, 48.47], [-5.72, 4.33, 47.79], [1.81, 4.37, 47.81], [-3.19, 11.46, 46.99], [2.41, 5.8, 47.18], [-5.3, 9.49, 46.46], [-3.8, 4.99, 46.44], [-0.15, 8.73, 46.37], [1.5, 5.48, 45.72], [-2.48, 9.17, 45.88], [-1.71, 6.94, 45.89], [-4.63, 7.23, 45.07], [-1.17, 8.37, 45.11], [0.1, 7.53, 44.35], [-0.69, 9.79, 44.33], [-3.51, 11.34, 44.36], [-2.21, 8.0, 43.82], [-3.52, 5.09, 43.69], [-5.1, 9.61, 43.69], [1.18, 5.39, 43.02], [-4.49, 11.04, 43.0], [-3.2, 10.17, 42.32], [-1.6, 5.67, 42.31], [-4.66, 7.17, 42.32], [-5.46, 10.75, 41.63], [-6.91, 7.75, 41.64], [-6.27, 5.47, 41.64], [-2.23, 8.02, 40.95], [-5.62, 6.88, 40.96], [-4.33, 6.02, 40.28], [-5.0, 8.31, 40.26], [-5.79, 3.02, 40.28], [-6.59, 6.6, 39.59], [-1.25, 5.86, 39.6], [-2.87, 10.38, 39.6], [-5.63, 10.66, 38.91], [-2.23, 11.79, 38.91], [-0.94, 10.93, 38.23], [0.67, 6.42, 38.22], [-2.39, 7.93, 38.24], [-3.19, 11.51, 37.54], [-4.64, 8.5, 37.55], [-4.01, 6.22, 37.55], [-6.76, 6.51, 36.87], [-3.36, 7.64, 36.87], [-2.07, 6.77, 36.19], [-2.73, 9.06, 36.17], [-5.79, 10.57, 36.19], [-4.32, 7.36, 35.5], [-5.78, 4.35, 35.51], [1.65, 4.34, 35.51], [-3.36, 11.41, 34.81], [2.3, 5.75, 34.82], [-5.46, 9.44, 34.15], [-3.87, 4.92, 34.15], [-0.05, 8.78, 34.0], [1.34, 5.46, 33.45], [-2.36, 9.26, 33.43], [-1.58, 6.99, 33.49], [-4.41, 7.29, 32.8], [-1.07, 8.41, 32.68], [0.24, 7.59, 31.96], [-0.52, 9.83, 31.92], [-3.76, 11.44, 32.08], [-2.1, 8.02, 31.43], [-3.73, 5.01, 31.43], [-5.17, 9.55, 31.47], [0.95, 5.28, 30.64], [-2.41, 4.19, 30.73], [-3.26, 10.17, 30.12], [-1.87, 5.65, 30.05], [-3.41, 3.87, 29.41]], "relaxed_positions_A": [[-4.54, 4.52, 7.95], [-2.28, 6.8, 7.53], [-2.27, 6.79, 9.75], [-4.54, 6.78, 9.87], [-2.29, 4.53, 9.87], [-4.54, 4.52, 12.11], [-2.26, 6.8, 12.02], [-2.26, 6.79, 14.28], [-4.53, 6.79, 14.28], [-2.26, 4.53, 14.28], [-4.53, 4.53, 16.55], [-2.26, 6.79, 16.55], [-2.26, 6.79, 18.81], [-4.53, 6.79, 18.81], [-2.26, 4.53, 18.81], [-4.53, 4.53, 21.07], [-2.26, 6.79, 21.07], [-2.26, 6.79, 23.34], [-4.53, 6.79, 23.34], [-2.26, 4.53, 23.34], [-4.44, 4.58, 25.58], [-2.08, 6.77, 25.57], [-2.21, 6.73, 27.88], [-4.5, 6.67, 27.67], [-1.94, 4.55, 27.28], [-4.54, 9.05, 7.95], [-2.28, 11.33, 7.53], [-2.27, 11.32, 9.75], [-4.54, 11.31, 9.87], [-2.29, 9.06, 9.87], [-4.54, 9.05, 12.11], [-2.26, 11.33, 12.02], [-2.26, 11.32, 14.28], [-4.53, 11.32, 14.28], [-2.26, 9.06, 14.28], [-4.53, 9.06, 16.55], [-2.26, 11.32, 16.55], [-2.26, 11.32, 18.81], [-4.53, 11.32, 18.81], [-2.26, 9.06, 18.81], [-4.53, 9.06, 21.07], [-2.26, 11.32, 21.07], [-2.26, 11.32, 23.34], [-4.53, 11.32, 23.34], [-2.26, 9.06, 23.34], [-4.53, 8.71, 25.55], [-1.99, 11.66, 25.59], [-2.68, 11.16, 27.7], [-4.66, 11.37, 26.88], [-2.37, 8.84, 27.37], [4.52, 9.05, 7.95], [-6.81, 6.8, 7.53], [-6.8, 6.79, 9.75], [-0.01, 2.25, 9.87], [-6.82, 4.53, 9.87], [4.52, 9.05, 12.11], [-6.79, 6.8, 12.02], [-6.79, 6.79, 14.28], [0.0, 2.26, 14.28], [-6.79, 4.53, 14.28], [0.0, 0.0, 16.55], [-6.79, 6.79, 16.55], [-6.79, 6.79, 18.81], [0.0, 2.26, 18.81], [-6.79, 4.53, 18.81], [0.0, 0.0, 21.07], [-6.79, 6.79, 21.07], [-6.79, 6.79, 23.34], [0.0, 2.26, 23.34], [-6.79, 4.53, 23.34], [-8.95, 4.61, 25.26], [-6.65, 6.76, 25.62], [-6.82, 6.57, 28.0], [0.03, 1.93, 27.24], [-6.5, 4.49, 28.42], [-0.01, 4.52, 7.95], [2.25, 6.8, 7.53], [2.26, 6.79, 9.75], [-0.01, 6.78, 9.87], [2.24, 4.53, 9.87], [-0.01, 4.52, 12.11], [2.26, 6.8, 12.02], [2.26, 6.79, 14.28], [0.0, 6.79, 14.28], [2.26, 4.53, 14.28], [0.0, 4.53, 16.55], [2.26, 6.79, 16.55], [2.26, 6.79, 18.81], [0.0, 6.79, 18.81], [2.26, 4.53, 18.81], [0.0, 4.53, 21.07], [2.26, 6.79, 21.07], [2.26, 6.79, 23.34], [0.0, 6.79, 23.34], [2.26, 4.53, 23.34], [0.11, 4.47, 25.48], [1.76, 6.8, 25.61], [2.33, 7.18, 27.71], [0.29, 6.72, 28.46], [1.72, 4.07, 28.38], [-0.01, 9.05, 7.95], [-2.28, 2.27, 7.53], [-2.27, 2.26, 9.75], [-0.01, 11.31, 9.87], [2.24, 9.06, 9.87], [-0.01, 9.05, 12.11], [-2.26, 2.27, 12.02], [-2.26, 2.26, 14.28], [0.0, 11.32, 14.28], [2.26, 9.06, 14.28], [0.0, 9.06, 16.55], [-2.26, 2.26, 16.55], [-2.26, 2.26, 18.81], [0.0, 11.32, 18.81], [2.26, 9.06, 18.81], [0.0, 9.06, 21.07], [-2.26, 2.26, 21.07], [-2.26, 2.26, 23.34], [0.0, 11.32, 23.34], [2.26, 9.06, 23.34], [-0.12, 9.15, 25.54], [-2.67, 2.19, 25.61], [-2.1, 2.42, 27.81], [-0.71, 11.02, 28.47], [1.96, 9.37, 27.95], [-3.39, 3.88, 48.4], [1.06, 6.6, 47.71], [-0.47, 11.17, 47.74], [-0.94, 4.68, 46.92], [-4.4, 3.54, 47.1], [-3.05, 2.71, 46.39], [2.98, 7.26, 46.37], [-6.95, 6.47, 46.29], [-5.31, 3.22, 45.65], [-0.23, 2.38, 45.8], [-8.52, 4.68, 45.81], [2.15, 9.5, 45.0], [-7.98, 6.11, 45.04], [-6.71, 5.27, 44.27], [-7.5, 7.54, 44.25], [-1.26, 4.55, 44.29], [0.04, 1.21, 43.75], [3.26, 7.36, 43.61], [-2.85, 2.82, 43.62], [-5.62, 3.14, 42.94], [-2.24, 4.25, 42.92], [-0.95, 3.38, 42.25], [-3.88, 12.47, 42.23], [2.12, 9.44, 42.25], [-3.21, 3.97, 41.56], [-0.13, 10.02, 41.57], [0.51, 7.74, 41.57], [0.02, 1.23, 40.88], [1.16, 9.16, 40.88], [2.44, 8.29, 40.2], [-2.75, 1.52, 40.19], [0.99, 5.29, 40.2], [0.19, 8.87, 39.51], [-3.53, 12.66, 39.52], [-0.63, 3.59, 39.52], [-3.38, 3.87, 38.84], [0.02, 5.0, 38.84], [1.31, 4.14, 38.16], [-6.14, 4.16, 38.14], [-0.14, 1.14, 38.16], [-0.94, 4.72, 37.47], [-2.4, 1.71, 37.48], [2.77, 8.49, 37.48], [0.02, 8.78, 36.79], [-1.11, 0.85, 36.79], [-8.88, 4.52, 36.11], [-0.48, 2.28, 36.1], [-3.54, 3.78, 36.12], [2.46, 9.63, 35.42], [1.0, 6.62, 35.43], [-0.63, 11.14, 35.43], [-1.1, 4.62, 34.75], [-4.51, 3.5, 34.75], [-3.21, 2.65, 34.08], [2.91, 7.19, 34.06], [-6.87, 6.56, 33.96], [-5.48, 3.22, 33.39], [-0.12, 2.46, 33.39], [-8.37, 4.74, 33.46], [2.34, 9.51, 32.71], [-7.89, 6.16, 32.65], [-6.56, 5.39, 31.91], [-7.37, 7.58, 31.87], [-1.44, 4.53, 32.04], [0.16, 1.22, 31.39], [3.04, 7.26, 31.24], [-2.95, 2.75, 31.39], [-5.78, 3.13, 30.67], [-4.63, 10.97, 30.67], [-1.11, 3.4, 29.96], [-4.15, 12.34, 29.83], [-5.58, 10.46, 29.32], [-5.65, 10.68, 48.4], [-5.73, 4.34, 47.71], [1.8, 4.38, 47.74], [-3.2, 11.47, 46.92], [2.4, 5.8, 47.1], [-5.32, 9.5, 46.39], [-3.81, 4.99, 46.37], [-0.16, 8.74, 46.29], [1.48, 5.48, 45.65], [-2.5, 9.17, 45.8], [-1.73, 6.95, 45.81], [-4.65, 7.23, 45.0], [-1.18, 8.37, 45.04], [0.08, 7.54, 44.27], [-0.7, 9.8, 44.25], [-3.53, 11.35, 44.29], [-2.23, 8.0, 43.75], [-3.53, 5.09, 43.61], [-5.12, 9.62, 43.62], [1.17, 5.4, 42.94], [-4.51, 11.04, 42.92], [-3.22, 10.18, 42.25], [-1.61, 5.67, 42.23], [-4.67, 7.18, 42.25], [-5.47, 10.76, 41.56], [-6.92, 7.75, 41.57], [-6.29, 5.48, 41.57], [-2.25, 8.03, 40.88], [-5.64, 6.89, 40.88], [-4.35, 6.03, 40.2], [-5.01, 8.31, 40.19], [-5.8, 3.03, 40.2], [-6.6, 6.61, 39.51], [-1.26, 5.87, 39.52], [-2.89, 10.38, 39.52], [-5.64, 10.67, 38.84], [-2.24, 11.8, 38.84], [-0.95, 10.93, 38.16], [0.65, 6.43, 38.14], [-2.41, 7.93, 38.16], [-3.21, 11.52, 37.47], [-4.66, 8.51, 37.48], [-4.02, 6.23, 37.48], [-6.78, 6.52, 36.79], [-3.37, 7.65, 36.79], [-2.08, 6.78, 36.11], [-2.75, 9.07, 36.1], [-5.8, 10.57, 36.12], [-4.34, 7.36, 35.42], [-5.79, 4.36, 35.43], [1.64, 4.34, 35.43], [-3.37, 11.41, 34.74], [2.29, 5.76, 34.75], [-5.47, 9.44, 34.09], [-3.88, 4.93, 34.08], [-0.07, 8.78, 33.96], [1.32, 5.48, 33.39], [-2.38, 9.26, 33.38], [-1.6, 6.99, 33.43], [-4.43, 7.3, 32.74], [-1.09, 8.41, 32.63], [0.22, 7.6, 31.92], [-0.54, 9.83, 31.88], [-3.75, 11.44, 32.03], [-2.11, 8.02, 31.37], [-3.73, 5.02, 31.38], [-5.16, 9.56, 31.43], [0.94, 5.28, 30.58], [-2.41, 4.2, 30.7], [-3.28, 10.19, 30.06], [-1.86, 5.66, 30.01], [-3.41, 3.87, 29.37]], "largest_force_eV_per_A": 0.171}, "notes_on_the_results": {"warnings": ["In the slab of BaSiF₆, the elements' potentials have shifted from the bulk's by amounts that differ by 0.31 eV, and their mean places its edges.", "The crystals have begun to react or mix, and the values include that. These atoms have lost at least half of their shortest bonds to their own crystal, and are bonded to the other: 2 F of RbHgF₃ (from Hg to Ba)."]}, "run_times": ["structure search with the learned potential PET-MAD and D3 (269 atoms): 1,298 s on 16 vCPUs (AMD EPYC).", "r²SCAN+rVV10 potentials and edges of a bulk crystal in our DFT code, 2 runs (5 to 8 atoms): 4 to 7 s each on 16 vCPUs (AMD EPYC, Intel Xeon).", "HSE06 band edges of a bulk crystal in our DFT code, 2 runs (5 to 8 atoms): 5 to 8 s each on 16 vCPUs (AMD EPYC).", "r²SCAN+rVV10 relaxation of a slab in our DFT code, 5 runs (125 to 269 atoms): 165 to 3,078 s each on 16 vCPUs (Intel Xeon).", "r²SCAN+rVV10 single point of a slab in our DFT code, 5 runs (125 to 269 atoms): 56 to 465 s each on 16 vCPUs (Intel Xeon)."]}